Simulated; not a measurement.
{"title": "Diffusion of Al through ZrN, as an interstitial", "series": ["Al in conducting nitrides, between the sites", "Guests in ZrN, between the sites"], "method": "Plane-wave PAW DFT in our DFT code, in a neutral periodic cell of the ideal crystal, of fixed size, at 0 K, with no zero-point energy or spin–orbit coupling. The learned potential PET-OMat-S 1.0 proposed starting structures, and gives none of the values. r²SCAN relaxed them with quicker settings: a 2×2×2 k-mesh, a smearing of 0.2 eV, coarser grids, larger cores for a host's late metals, and plane waves that fade out around 390 eV. r²SCAN's energies are single points at those structures, on a 6×6×6 mesh (interpolated from a coarser one) with that cutoff at 510 eV and a search for lower electronic and magnetic states, and are extrapolated from a smearing of 0.1 eV to none. PBEsol, RPBE and optB86b-vdW gave single points on the coarse mesh, with spin only where r²SCAN has moments and with those structures stretched to each one's own lattice, and take r²SCAN's correction for the mesh. HSE06 did likewise at r²SCAN's lattice, for r²SCAN's lowest form and highest saddle alone, though a hybrid on so coarse a mesh is unreliable in a conductor.", "search": "The potential found 6 forms and tried 35 paths between them. r²SCAN then made 11 relaxations, screened the saddles that could matter by single points, and made 1 climbing-image elastic band, from bent starts. No saddle's vibrations were calculated. The search lets the guest push out a host atom that stays near, but adds no other defect to the ideal crystal. This is diffusion through the perfect lattice, while in a real film grain boundaries are often much faster.", "definitions": "The migration barrier is the highest saddle of the lowest path found on which the guest can travel without end, over the defect's lowest form. The highest saddle over the guest's own element is the solution energy plus the barrier. The guest comes from face-centred cubic Al. A relaxation volume is by how much the defect would swell a free crystal, and directions are on the conventional cell's three axes.", "known_errors": "Interstitials' barriers in compounds haven't been checked against measurements. In tests, a final mesh 1.6 times as dense moved 9 barriers by 0.01 eV on average (0.4% of their size, and 0.03 eV at most), and 21 vacancies' formation energies by 0.03 eV on average (1.4% of their size, and 0.13 eV at most). Cells of twice the size moved 14 barriers by 0.09 eV on average (3.0% of their size, and 0.39 eV at most), and 12 vacancies' formation energies by 0.07 eV on average (2.3% of their size, and 0.29 eV at most). VASP in our DFT code's place moved 7 barriers by 0.01 eV on average (0.3% of their size, and 0.02 eV at most), and 4 vacancies' formation energies by 0.01 eV on average (0.3% of their size, and 0.02 eV at most). The search can miss a lower path or form. Of 53 routes that a test searched again, twice as hard and with other potentials, 4 ended with a saddle or a resting form over 0.1 eV lower, and 2 with one that much higher, by up to 23% of the barrier. ", "host": {"name": "ZrN", "structure": "rock salt", "space_group": "Fm-3m (225)", "r²SCAN lattice constants, Å": [4.586, 4.586, 4.586], "r²SCAN bulk modulus, GPa": 262, "supercell": "128 sites, at least 12.97 Å from their images", "formation energy, eV per atom": {"r²SCAN": -1.94, "PBEsol": -1.94, "RPBE": -1.54, "optB86b-vdW": -1.95}, "r²SCAN mean Bader charges, e": {"Zr": 1.98, "N": -1.98}, "r²SCAN chemical potentials, in eV from the pure elements'": {"Zr-rich (where N vacancies cost nothing)": {"Zr": -0.4, "N": -3.48}, "N-rich (where Zr vacancies cost nothing)": {"Zr": -2.62, "N": -1.26}}}, "values": {"migration barrier, eV": {"r²SCAN": 2.16, "PBEsol": 2.19, "RPBE": 1.96, "optB86b-vdW": 2.12, "HSE06": 2.27}, "solution energy, eV": {"r²SCAN": 8.25, "PBEsol": 8.14, "RPBE": 7.93, "optB86b-vdW": 8.03}, "highest saddle over the guest's own element, eV": {"r²SCAN": 10.41, "PBEsol": 10.33, "RPBE": 9.89, "optB86b-vdW": 10.14}, "directions": "That barrier is for travel in all three dimensions.", "agreement": "r²SCAN, PBEsol, RPBE and optB86b-vdW put the migration barrier from 1.96 to 2.19 eV, a spread of 11% of r²SCAN's value."}, "rates": {"about": "Each is log₁₀ of a rate in s⁻¹, as ν exp(−E/kT) with that functional's energy. ν is 8.5 THz, the frequency in a sine-shaped well of the limiting hop's r²SCAN height, length and mass. That leaves out the entropy and the number of equivalent hops, which can add two or more decades, and an error of 0.1 eV is 0.75 decades at 400 °C.", "one interstitial's passages over the highest saddle": {"100 °C": {"r²SCAN": -16.2, "PBEsol": -16.6, "RPBE": -13.6, "optB86b-vdW": -15.6}, "400 °C": {"r²SCAN": -3.2, "PBEsol": -3.5, "RPBE": -1.8, "optB86b-vdW": -2.9}, "800 °C": {"r²SCAN": 2.8, "PBEsol": 2.7, "RPBE": 3.7, "optB86b-vdW": 3.0}}}, "the lowest form, in r²SCAN": {"form": "The guest lies off the sites, 1.97 Å from the nearest.", "guest's nearest atoms' distances, Å": {"N": [1.86, 1.86, 1.86, 1.86], "Zr": [2.4, 2.41, 2.41, 2.41]}, "guest's Bader charge, e": 2.41, "guest's Bader volume, Å³": 3.0, "guest's moment, μB": 0.0, "relaxation volume, Å³": 17.0, "atoms around the guest (x y z from it, Å)": "N -1.08 1.07 1.07; N 1.07 -1.08 1.07; N 1.07 1.07 -1.08; N -1.07 -1.08 -1.08; Zr 1.39 1.39 1.39; Zr -1.39 1.38 -1.40; Zr -1.40 -1.40 1.38; Zr 1.38 -1.40 -1.40"}, "the highest saddle, in r²SCAN": {"on a hop in which": "the guest moves 2.29 Å", "guest's nearest atoms' distances, Å": {"N": [1.82, 1.82], "Zr": [2.27, 2.28]}, "guest's Bader charge, e": 1.8, "guest's Bader volume, Å³": 5.8, "guest's moment, μB": 0.0, "relaxation volume, Å³": 21.1, "atoms around the guest (x y z from it, Å)": "N 0.01 1.30 1.27; N -0.01 -1.27 -1.30; Zr 0.00 -1.61 1.61; Zr 0.00 1.61 -1.61; Zr -2.31 1.15 1.13; Zr 2.31 -1.13 -1.15; Zr -2.31 -1.14 -1.16; Zr 2.32 1.15 1.14; N -2.26 -1.20 1.20; N 2.26 -1.20 1.20; N -2.26 1.22 -1.22; N 2.27 1.22 -1.22"}, "path": {"about": "Energies here are r²SCAN's with the quicker settings, over form A, which is the lowest with the final ones. These hops can be repeated without end, and each round advances the guest by 2.29 Å along [0 1 0] on average.", "forms": {"A": {"energy, eV": 0.0, "form": "The guest lies off the sites, 1.97 Å from the nearest."}}, "hops": [{"from": "A", "to": "A", "in which": "the guest moves 2.29 Å", "top, eV": 2.11}]}, "run_times": ["r²SCAN relaxation of the perfect supercell, in our DFT code (128 atoms): 57 s on 16 vCPUs (AMD EPYC).", "r²SCAN single points at the full cutoff, on the fine mesh with a search for lower electronic states, and on the coarse mesh, in our DFT code, 3 runs (128 to 129 atoms): 1,172 to 2,822 s each on 16 vCPUs (Intel Xeon).", "single points in PBEsol, RPBE, optB86b-vdW, in our DFT code, 2 runs (128 to 129 atoms): 121 to 250 s each on 8 vCPUs (AMD EPYC).", "relaxations of a reference crystal or molecule in each functional, in our DFT code, 8 runs (1 to 2 atoms): 6 to 23 s each on 8 vCPUs (AMD EPYC, Intel Xeon).", "a search for forms and paths with the learned potential PET-OMat-S 1.0, which only proposes structures (129 atoms): 569 s on 8 vCPUs (AMD EPYC).", "a stretch of the search for the lowest path, which is many r²SCAN relaxations and elastic bands, in our DFT code (129 atoms): 899 s on 16 vCPUs (AMD EPYC).", "single points in HSE06, in our DFT code (129 atoms): 47 s on one H200."]}